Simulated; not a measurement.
{"property": "local vibrational modes of a defect", "host": "zinc-blende GaAs", "formula": "GaAs", "defect": "Mg on a site of Ga paired with an interstitial H", "symbol": "Mg_Ga–H_i", "charge": "0", "space_group_of_the_host": "F-43m", "series": ["Local modes of an interstitial H paired with another defect, in zinc-blende GaAs", "Local modes of Mg_Ga–H_i in zinc-blende GaAs, by charge", "Local modes of Mg_Ga–H_i(0) across hosts"], "method": "Every value is calculated by DFT, and not measured, in the plane-wave PAW program VASP 6.6.1, and is in the meta-GGA r²SCAN unless it's under another method's name. The cell has 64 sites, on the lattice of r²SCAN in our DFT code, with a shifted 2×2×2 k-mesh, a cutoff of 500 eV and the PAW files As_GW, Ga_d_GW, H_GW and Mg. Each run began with a rough one in PBEsol. The form and spin that it starts from were the lowest at this charge in HSE06, in a search of many sites, shapes and spins in our DFT code, on an earlier build, in which this charge is stable for some Fermi levels. That leaves out states whose carrier spreads into the host's bands. Such a search misses a lower form in about 4% of cases. r²SCAN relaxed that start, and moved each light atom (H#2 and Mg#1) by ±0.02 Å along three axes. The other force constants began as the perfect supercell's in r²SCAN, with guessed springs for new bonds. Those that a local mode needs were then calculated, by further moves along it, until at least 95% of it lay along calculated moves. That analysis is by our own code. To compare methods, r²SCAN, the screened hybrid HSE06 and the GGAs PBEsol and RPBE were each set to relax the defect in a cell of 64 sites with one k-point, and to move it there along the highest of those modes, up to three (only the highest of a degenerate set), allowing for a small change in their shape. All keep that one lattice. Each method's own would change its values. A stretch's anharmonic levels solve Schrödinger's equation on r²SCAN's curve along that mode alone. That leaves out its coupling to bends, rotation and the neighbours' own motion, which matters most for H between two atoms or in a strong hydrogen bond. There is no dispersion term, spin–orbit coupling, temperature or zero-point expansion of the lattice.", "lab_check": "For modes of H, r²SCAN passed a check against 43 measured lines, mostly stretches, in Si, Ge, III–V and II–VI compounds and oxides. Taking the anharmonic fundamental where one is given, it was 3.3% off on average and 12% at worst, and its changes between defects in one host were 15% off, with the right sign in all 61 that were over 3%. Ten of those stretches have only a harmonic value, which was 5% too high on average. With the same anharmonic shifts, HSE06 was about 4% off (mostly too high), PBEsol 6% (mostly too low) and RPBE 3%. For modes of heavier atoms, r²SCAN passed a check against 45 measured lines in semiconductors, with none in an oxide. It found no mode for one. Its harmonic values of the rest were 2.0% off on average and 9% at worst, and its changes between defects in one host were 8% off, with the right sign in 269 of the 270 that were over 3%. HSE06 was about 2% off, and PBEsol and RPBE 3 to 4% too low. Over both H and heavier atoms, 45 isotope shifts were 4.6% off. Most of the measured lines were read in abstracts, reviews and tables, and no mode in a gap of the host's bands was among them.", "known_error": "No larger cell was tried in this host. In silicon, a cell of this size with this k-mesh mostly gave wavenumbers up to 3% lower than one of 216 sites, and another structure for H beside Pt or Ag. Harder PAW files at 950 eV changed 115 defects' modes by 0.5% on average and 7% at most. Moving every atom changed three defects' by at most 0.2%. A mode near a band's edge can count as local in one cell and not in another, and one can be missed if it's weakly localised, above all in a gap, or if it lies mostly on a displaced neighbour. Under 1,000 cm⁻¹ HSE06's values, which come from its forces, are now and then rough. ", "definitions": "A local mode here lies outside the perfect crystal's phonon bands (over 1% above their top, or in a gap and 2.5% clear of them), and has at least 30% of its kinetic energy on the light atoms and their neighbours. The defect's other atoms may have modes of their own, which are given apart, and only where they were calculated and lie over 2% above the bands. The point group is that of the atoms within about 3 Å of the defect, to 0.05 Å. Modes that it makes degenerate are given as one, at their mean, since the cell's shape and its k-points can split them, and can lower the point group too. Wavenumbers are harmonic unless they're called anharmonic, and are for each element's commonest isotope. Whether a mode shows in infrared absorption or Raman scattering isn't calculated. A light atom's force constants and own wavenumbers are with every other atom held, along its three principal axes, and aren't lines of a spectrum. Its quartiles are those of the wavenumbers among which its kinetic energy along that axis is shared once all atoms move. Inside the host's bands these are rough, since they rest mostly on the perfect crystal's force constants, and are no sharp lines. A small v is a vacancy.", "notes": ["A light atom's bond is 0.7% off that of the search, whose cell had 216 sites, so this cell may be too small for it.", "PBEsol has no value for a mode that may mix strongly with others in that method, or that it found unstable.", "RPBE has no values, as by our test it relaxed to another structure, or put the unpaired electrons elsewhere."], "structure_in_r²SCAN": {"shape": "One Mg lies 0.47 Å from a 4-fold site of Ga, with 1 H at 1.91 Å and 3 As at 2.47 to 2.51 Å. One H lies between the sites, with 1 As at 1.51 Å. Those two atoms are 1.91 Å apart.", "point_group": "Cs", "atoms_Å": {"Mg#1": "0.000 0.000 0.000", "H#2": "0.826 -0.830 -1.513", "As#3": "1.846 -1.846 -1.982", "As#4": "1.782 1.246 1.175", "As#5": "-1.246 -1.782 1.175", "As#6": "-1.233 1.234 -1.800"}, "largest_force_left_eV/Å": 0.009}, "electrons_in_r²SCAN": {"net_spin_μB": 0, "least_gap_within_one_spin_at_the_k_point_eV": 1.68, "energies_of_other_net_spins_above_it_unrelaxed_with_64_sites_and_one_k_point_eV": {"2 μB": 1.65}}, "top_of_the_host's_phonon_bands_in_r²SCAN": "285 cm⁻¹, from the force constants of a perfect cell of 216 sites. Those lack the long-range field of the longest longitudinal optical waves, which may lie higher, or in a gap. Without that field a gap among the optical bands can also close, and a mode in it then isn't listed.", "local_modes": [{"r²SCAN_wavenumber_cm⁻¹": 2259, "degeneracy": 1, "lies": "692% above the host's phonon bands", "motion": "It mainly stretches As#3–H#2.", "shares_of_its_kinetic_energy": {"H#2": 0.99}, "moves_for_a_longest_of_1": {"H#2": "-0.64 0.64 0.42"}, "changes_of_bonds_with_those_moves": {"H#2–As#3": 1.0, "Mg#1–H#2": -0.89}, "direction_of_H#2's_move": "10° from a ⟨111⟩ direction", "isotopes_in_r²SCAN": [{"change": "D in place of H at H#2", "wavenumber_cm⁻¹": 1606, "shift_cm⁻¹": -652.9, "ratio_of_H's_to_D's": 1.406}], "anharmonic_in_r²SCAN": {"fundamental_cm⁻¹": "not given, as the stretch pulls on the neighbours too hard for one coordinate to describe it, which makes its harmonic value rough too", "change_in_As#3–H#2_in_Å_and_energy_in_eV": ["-0.309 1.476", "-0.155 0.286", "0.000 0.000", "0.155 0.186", "0.309 0.636", "0.464 1.288"]}, "by_method_with_64_sites_and_one_k_point_cm⁻¹": {"r²SCAN": 2165, "HSE06": 2189, "PBEsol": 1903}, "methods'_range_as_%_of_their_mean": 13.7}, {"r²SCAN_wavenumber_cm⁻¹": 623, "degeneracy": 1, "lies": "118% above the host's phonon bands", "shares_of_its_kinetic_energy": {"H#2": 0.9, "Mg#1": 0.06, "As#3": 0.03}, "moves_for_a_longest_of_1": {"Mg#1": "-0.03 0.03 0.03", "H#2": "-0.29 0.29 -0.91"}, "changes_of_bonds_with_those_moves": {"H#2–As#3": 0.13, "Mg#1–H#2": 0.52}, "direction_of_H#2's_move": "24° from a ⟨100⟩ direction", "isotopes_in_r²SCAN": [{"change": "D in place of H at H#2", "wavenumber_cm⁻¹": 462, "shift_cm⁻¹": -160.6, "ratio_of_H's_to_D's": 1.348}, {"change": "²⁶Mg in place of ²⁴Mg at Mg#1", "wavenumber_cm⁻¹": 621, "shift_cm⁻¹": -1.3}], "note": "In a cell of 64 sites with one k-point it changed its shape, or by over 6%, so its value is less sure, and the methods aren't compared on it."}, {"r²SCAN_wavenumber_cm⁻¹": 401, "degeneracy": 1, "lies": "41% above the host's phonon bands", "motion": "It's shared by Mg#1 and H#2.", "shares_of_its_kinetic_energy": {"Mg#1": 0.52, "H#2": 0.34, "As#5": 0.06, "As#4": 0.06}, "moves_for_a_longest_of_1": {"Mg#1": "0.18 0.18 0.00", "H#2": "0.71 0.71 0.00"}, "changes_of_bonds_with_those_moves": {"Mg#1–As#4": -0.27, "Mg#1–As#5": 0.27}, "direction_of_Mg#1's_move": "0° from a ⟨110⟩ direction", "isotopes_in_r²SCAN": [{"change": "D in place of H at H#2", "wavenumber_cm⁻¹": 385, "shift_cm⁻¹": -15.7, "ratio_of_H's_to_D's": 1.041}, {"change": "²⁶Mg in place of ²⁴Mg at Mg#1", "wavenumber_cm⁻¹": 393, "shift_cm⁻¹": -7.5}], "by_method_with_64_sites_and_one_k_point_cm⁻¹": {"r²SCAN": 418, "HSE06": 410}, "methods'_range_as_%_of_their_mean": 2.1}, {"r²SCAN_wavenumber_cm⁻¹": 362, "degeneracy": 1, "lies": "27% above the host's phonon bands", "motion": "It mainly stretches As#6–Mg#1.", "shares_of_its_kinetic_energy": {"Mg#1": 0.76, "As#6": 0.13, "As#4": 0.05, "As#5": 0.04}, "moves_for_a_longest_of_1": {"Mg#1": "0.37 -0.35 0.86", "H#2": "0.00 -0.08 0.22", "As#4": "-0.11 -0.06 -0.06", "As#5": "0.06 0.11 -0.06", "As#6": "-0.10 0.10 -0.18"}, "changes_of_bonds_with_those_moves": {"Mg#1–H#2": 0.22, "Mg#1–As#4": -0.64, "Mg#1–As#5": -0.61, "Mg#1–As#6": 1.2}, "direction_of_Mg#1's_move": "24° from a ⟨111⟩ direction", "isotopes_in_r²SCAN": [{"change": "²⁶Mg in place of ²⁴Mg at Mg#1", "wavenumber_cm⁻¹": 351, "shift_cm⁻¹": -10.7}]}, {"r²SCAN_wavenumber_cm⁻¹": 348, "degeneracy": 1, "lies": "22% above the host's phonon bands", "motion": "It's shared by Mg#1 and H#2.", "shares_of_its_kinetic_energy": {"H#2": 0.52, "Mg#1": 0.25, "As#5": 0.06, "As#4": 0.06}, "moves_for_a_longest_of_1": {"Mg#1": "0.10 0.10 0.00", "H#2": "-0.71 -0.71 0.00"}, "changes_of_bonds_with_those_moves": {"Mg#1–As#4": -0.16, "Mg#1–As#5": 0.16}, "direction_of_H#2's_move": "0° from a ⟨110⟩ direction", "isotopes_in_r²SCAN": [{"change": "D in place of H at H#2", "no_value": "It then mixes with other modes, or no longer counts as local."}, {"change": "²⁶Mg in place of ²⁴Mg at Mg#1", "wavenumber_cm⁻¹": 344, "shift_cm⁻¹": -4.0}]}], "light_atoms_in_r²SCAN": [{"atom": "H#2", "neighbours_Å": {"As#3": 1.514, "Mg#1": 1.913}, "angle_between_them_°": 146, "principal_axes": [{"axis": "-0.64 0.64 0.42", "force_constant_eV/Å²": 18.7, "own_wavenumber_cm⁻¹": 2248, "quartiles_cm⁻¹": [2260, 2260, 2260]}, {"axis": "0.30 -0.30 0.91", "force_constant_eV/Å²": 1.3, "own_wavenumber_cm⁻¹": 593, "quartiles_cm⁻¹": [620, 620, 620]}, {"axis": "0.71 0.71 0.00", "force_constant_eV/Å²": 0.45, "own_wavenumber_cm⁻¹": 350, "quartiles_cm⁻¹": [350, 350, 400]}], "harmonic_zero_point_energy_saved_by_D_meV": 57}, {"atom": "Mg#1", "neighbours_Å": {"H#2": 1.913, "As#4": 2.471, "As#5": 2.471, "As#6": 2.506}, "principal_axes": [{"axis": "0.71 0.71 0.00", "force_constant_eV/Å²": 10.4, "own_wavenumber_cm⁻¹": 343, "quartiles_cm⁻¹": [350, 400, 400]}, {"axis": "-0.31 0.31 -0.90", "force_constant_eV/Å²": 9.41, "own_wavenumber_cm⁻¹": 327, "quartiles_cm⁻¹": [360, 360, 360]}, {"axis": "0.64 -0.64 -0.44", "force_constant_eV/Å²": 3.27, "own_wavenumber_cm⁻¹": 193, "quartiles_cm⁻¹": [60, 110, 160]}]}], "bonds_by_method_with_64_sites_and_one_k_point_Å": {"H#2–As#3": {"r²SCAN": 1.526, "HSE06": 1.525, "PBEsol": 1.567}, "Mg#1–H#2": {"r²SCAN": 1.91, "HSE06": 1.915, "PBEsol": 1.922}}, "host_crystal": {"primitive_cell_Å": ["2.8340 -2.8341 0.0000", "-2.8340 0.0000 -2.8340", "2.8340 2.8341 0.0000"], "supercell_matrices": {"64 sites": [[2, 4, 2], [2, 0, 2], [2, 0, -2]]}}, "run_times": ["r²SCAN relaxation, force constants and local modes, in VASP, in the small cell, on a 2×2×2 k-mesh (65 atoms): 4,832 s on 32 vCPUs (Intel Xeon).", "r²SCAN relaxation and displacements, in VASP, in the small cell (65 atoms): 1,560 s on 16 vCPUs (AMD EPYC).", "HSE06 relaxation and displacements, in VASP, in the small cell (65 atoms): 1,502 s on 32 vCPUs (Intel Xeon).", "PBEsol relaxation and displacements, in VASP, in the small cell (65 atoms): 728 s on 16 vCPUs (AMD EPYC).", "RPBE relaxation and displacements, in VASP, in the small cell (65 atoms): 674 s on 16 vCPUs (AMD EPYC).", "r²SCAN single point at another spin, in VASP, in the small cell (65 atoms): 123 s on 32 vCPUs (AMD EPYC)."]}